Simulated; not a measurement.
{"subject": "Segregation of In to the Σ3 (111)[1-10] symmetric tilt boundary of Mo (bcc)", "series": ["Guests at the Σ3 (111)[1-10] symmetric tilt boundary of Mo (bcc), in which the guest changes", "In at the grain boundaries of Mo (bcc), in which the boundary changes", "In at the Σ3 (111)[1-10] symmetric tilt boundary of bcc metals, in which the host changes"], "method": "Plane-wave PAW r²SCAN, at a cutoff of 450 eV, with no spin–orbit coupling, zero-point energy or entropy. The periodic cell has 120 sites and one guest for every 0.69 nm² of the boundary, 8.9 Å from its images. Its size is fixed, and its second boundary, whose atoms are held, is 13.9 Å away. The learned potential PET-MAD proposed forms at the boundary from 24 starts. r²SCAN relaxed 6 of those forms, mostly the likeliest to be lowest. The perfect crystal, in a cell of 128 sites, was searched likewise. The starts had the guest both on sites and in holes, and an atom that it replaces goes to the perfect crystal. The boundary has more symmetry than the whole cell, so some of the forms that were relaxed may be near copies. Only the lowest of any that match is listed. A guest beside a vacancy wasn't tried, and a large one may lie lower there. Relaxations ran to 0.015 eV/Å, looser than the program's default, on 6 k-points with a Gaussian smearing of 0.25 eV. Each energy is a single point on 30 k-points, at a smearing of 0.15 eV, with a search for lower electronic states, extrapolated to no smearing. In those the program solves a few k-points and interpolates to the rest, which isn't its default, and the search's trials take a coarser mesh. The other cells' meshes are about as dense. The other methods are such single points on r²SCAN's lowest structures, scaled to their own volume of Mo: PBEsol (300 eV, lengths × 0.9932) and RPBE (300 eV, lengths × 1.008). Neighbours are an element's atoms up to 1.25 times as far as its nearest. A segregation energy is a form's energy less that of the guest's lowest form in the perfect crystal, so a negative one means that the boundary binds it. Whether the guest would dissolve or precipitate isn't tested.", "known_errors": "In our tests on 14 cases in metals, twice the area moved the lowest segregation energy by 0.04 eV on average (6% of the mean size, and at most 0.20 eV), and the change in the work of separation by 0.05 eV on average (5% of the mean size, and at most 0.39 eV). Harder searches on other potentials found a form over 0.05 eV lower, in the bulk or at the boundary, in none of 40 random cases, and on the faces in 1 of 40.", "lab_check": "This sort missed its lab check, of segregation energies in metals. Differences between guests' enthalpies in one metal were off by 0.43 eV, or 139% of their measured size. The median of three of our higher-energy boundaries stood for a polycrystal. Ours is the lowest site's energy at 0 K, while a measurement is made hot, and averages over many sites.", "clean_boundary": {"method": "r²SCAN", "crystal": "bcc", "sigma": 3, "disorientation_deg": 60.0, "energy_J_m2": 2.026, "excess_volume_A": 0.26, "work_of_separation_J_m2": 4.41, "roomiest_hole_radius_A": 2.1, "roomiest_hole_radius_in_the_bulk_A": 1.76, "repeat_in_coincidence_cells": 1, "found_by": "A search of 2,861 trials on interatomic potentials, ranked by the learned PET-MAD, varied the grains' slide, the boundary's number of atoms and its repeat, at the crystal's composition. r²SCAN relaxed the lowest candidates, and this is the lowest of those that ended soundly, or the simplest that ties with it. Another form lies within 3% of its energy."}, "in_the_perfect_crystal": [{"form": "in place of Mo", "r²SCAN": {"site_without_the_guest": {"neighbours": "14 Mo at a mean 2.91 Å", "Voronoi_volume_A3": 15.6}, "guest_to_neighbours_A": {"Mo": [2.8, 2.8, 2.81, 2.81, 2.81, 2.81, 2.81, 2.81, 3.13, 3.13, 3.13, 3.13, 3.13, 3.13]}, "guest_Voronoi_volume_A3": 16.5, "largest_move_of_the_host_A": 0.08, "guest_Bader_charge_e": -0.07}}], "at_the_boundary": [{"form": "in place of Mo, on the plane (the roomiest site)", "r²SCAN": {"site_without_the_guest": {"neighbours": "14 Mo at a mean 3.00 Å", "Voronoi_volume_A3": 18.1}, "guest_to_neighbours_A": {"Mo": [2.87, 2.87, 2.89, 2.89, 2.91, 2.92, 2.96, 2.97, 3.14, 3.15, 3.22, 3.23, 3.29, 3.3]}, "guest_Voronoi_volume_A3": 19.0, "largest_move_of_the_host_A": 0.14, "guest_Bader_charge_e": -0.04, "segregation_energy_eV": -1.17}}, {"form": "in place of Mo, 1.9 Å from the plane", "r²SCAN": {"site_without_the_guest": {"neighbours": "13 Mo at a mean 2.93 Å", "Voronoi_volume_A3": 17.0}, "guest_off_that_site_A": 0.33, "guest_to_neighbours_A": {"Mo": [2.73, 2.74, 2.75, 2.89, 2.9, 2.92, 2.97, 3.04, 3.09, 3.12, 3.35, 3.37, 3.39]}, "guest_Voronoi_volume_A3": 18.4, "largest_move_of_the_host_A": 0.18, "guest_Bader_charge_e": 0.02, "segregation_energy_eV": -0.58}}, {"form": "in place of Mo, 1.2 Å from the plane (the tightest site)", "r²SCAN": {"site_without_the_guest": {"neighbours": "10 Mo at a mean 2.77 Å", "Voronoi_volume_A3": 15.4}, "guest_to_neighbours_A": {"Mo": [2.56, 2.65, 2.74, 2.75, 2.75, 2.86, 2.94, 3.0, 3.0, 3.0, 3.01]}, "guest_Voronoi_volume_A3": 16.6, "largest_move_of_the_host_A": 0.15, "guest_Bader_charge_e": -0.36, "segregation_energy_eV": -0.1}}, {"form": "in place of Mo, 2.9 Å from the plane", "r²SCAN": {"site_without_the_guest": {"neighbours": "14 Mo at a mean 2.90 Å", "Voronoi_volume_A3": 15.7}, "guest_to_neighbours_A": {"Mo": [2.81, 2.82, 2.82, 2.83, 2.83, 2.83, 2.83, 2.87, 2.98, 2.99, 2.99, 3.16, 3.16, 3.18]}, "guest_Voronoi_volume_A3": 16.6, "largest_move_of_the_host_A": 0.1, "guest_Bader_charge_e": -0.04, "segregation_energy_eV": -0.02}}], "lowest_form": {"segregation_energy_eV": {"r²SCAN": -1.17, "PBEsol": -1.03, "RPBE": -1.08}, "agreement": "The methods agree on the sign. In r²SCAN, PBEsol and RPBE the boundary binds the guest. They span 0.14 eV, or 12% of the largest."}, "cohesion": {"method": "The cell is parted at the weakest cut that was found for the clean boundary (others may be as weak) by 13 Å of vacuum, with a dipole correction, and relaxed. The change in the work of separation is the guest's energy on the faces less that in its lowest form at the boundary (Rice and Wang's measure), so a positive one strengthens it and a negative one embrittles it. This is ideal brittle parting, with no plasticity, and it matters only as far as the guest gathers there. r²SCAN relaxed 3 of the potential's forms on the faces.", "lab_check": "This sort passed its lab check, of the sign of a guest's effect on cohesion in metals. Most of those measurements are loose, and the size of the change is unchecked.", "with_the_guest_in_its_lowest_form_on_or_just_under_either_face": {"form": "added, 1.3 Å beyond the outermost plane of a face", "r²SCAN": {"guest_to_neighbours_A": {"Mo": [2.87, 2.91, 2.91, 2.92, 3.21, 3.21, 3.21]}, "largest_move_of_the_host_A": 0.16, "guest_Bader_charge_e": -0.14, "change_in_work_function_eV": 0.21, "segregation_energy_eV": -2.34}, "change_in_work_of_separation_eV_per_guest": {"r²SCAN": -1.17, "PBEsol": -1.25, "RPBE": -1.24}, "at_this_coverage": {"r²SCAN": {"J_m2": -0.27, "percent_of_the_clean_work": -6.2}}, "agreement": "The methods agree on the sign. In r²SCAN, PBEsol and RPBE it lowers the work of separation of the boundary. They span 0.08 eV, or 6% of the largest."}, "with_the_guest_left_where_that_cut_finds_it": {"form": "in place of Mo, 0.4 Å beyond the outermost plane of a face", "r²SCAN": {"site_without_the_guest": {"neighbours": "7 Mo at a mean 2.75 Å"}, "guest_off_that_site_A": 0.43, "guest_to_neighbours_A": {"Mo": [2.9, 2.9, 2.9, 2.91, 3.17, 3.17, 3.17]}, "largest_move_of_the_host_A": 0.12, "guest_Bader_charge_e": -0.07, "change_in_work_function_eV": 0.06, "segregation_energy_eV": -2.26}, "change_in_work_of_separation_eV_per_guest": {"r²SCAN": -1.09, "PBEsol": -1.23, "RPBE": -1.19}, "at_this_coverage": {"r²SCAN": {"J_m2": -0.25, "percent_of_the_clean_work": -5.8}}, "agreement": "The methods agree on the sign. In r²SCAN, PBEsol and RPBE it lowers the work of this parting, which isn't the easiest. They span 0.14 eV, or 11% of the largest."}}, "structure": {"about": "The lowest form at the boundary, relaxed in r²SCAN, in Å, from the guest outwards. The boundary is normal to z.", "cell": [[8.912, 0.0, 0.0], [4.456, 7.718, 0.0], [0.0, 0.0, 27.811]], "atoms": "In 0.00 0.00 0.00; Mo -0.05 -2.57 -1.27; Mo -2.26 1.23 1.26; Mo -0.04 0.09 -2.89; Mo 0.04 -0.10 2.89; Mo 2.33 1.22 1.25; Mo 2.23 1.41 -1.24; Mo -2.31 1.40 -1.23; Mo 0.04 -2.71 1.22; Mo 0.04 2.48 1.93; Mo 2.18 -1.20 -1.93; Mo -2.27 -1.20 -1.94; Mo -2.19 -1.38 1.94; Mo 2.27 -1.38 1.95; Mo -0.04 2.66 -1.95; Mo -2.25 -3.85 0.00; Mo -4.46 -0.03 0.00; Mo -0.04 -2.49 -3.82; Mo -2.20 1.20 3.81; Mo 2.28 1.20 3.81; Mo 2.20 1.38 -3.81; Mo -2.28 1.38 -3.81; Mo 0.04 -2.68 3.81; Mo -2.18 3.77 2.88; Mo 2.20 -3.76 -2.88; Mo 2.26 3.77 2.87; Mo -2.29 -3.76 -2.88; Mo 4.41 0.08 -2.87; Mo -4.42 -0.11 2.88; Mo -4.50 -2.49 -1.22; Mo 0.04 2.47 4.69; Mo -4.42 -2.67 1.22; Mo 2.18 -1.19 -4.69; Mo -2.27 -1.18 -4.69; Mo -2.18 -1.39 4.69; Mo 2.27 -1.39 4.69; Mo -0.05 2.67 -4.69; Mo 4.49 2.49 1.95; Mo 4.42 2.65 -1.95; Mo 0.05 -0.10 5.60; Mo -0.05 0.10 -5.60; Mo -4.50 -2.48 -3.79; Mo -4.41 -2.67 3.79; Mo 4.50 2.47 4.69; Mo -0.05 -2.47 -6.52; Mo -2.18 1.18 6.51; Mo 4.41 2.67 -4.69; Mo 2.28 1.18 6.51; Mo 2.18 1.39 -6.51; Mo -2.28 1.39 -6.51; Mo 0.05 -2.68 6.51; Mo -2.18 3.76 5.60; Mo 2.19 -3.75 -5.60; Mo 2.27 3.76 5.60; Mo -2.28 -3.75 -5.60; Mo 4.41 0.10 -5.60; Mo -4.41 -0.11 5.60; Mo -6.66 -3.85 0.00; Mo 0.05 2.46 7.42; Mo 2.18 -1.17 -7.42; Mo -2.27 -1.17 -7.42; Mo -2.18 -1.40 7.42; Mo 2.27 -1.40 7.42; Mo -0.05 2.68 -7.42; Mo -4.50 -2.47 -6.51; Mo -4.41 -2.68 6.51; Mo 0.05 -0.12 8.34; Mo -0.05 0.12 -8.34; Mo 4.51 2.46 7.42; Mo 4.41 2.68 -7.42; Mo -2.17 3.74 8.34; Mo 2.18 -3.74 -8.34; Mo 2.28 3.74 8.34; Mo -2.28 -3.74 -8.34; Mo -4.40 -0.12 8.34; Mo 4.41 0.11 -8.34; Mo -0.05 -2.45 -9.24; Mo -2.17 1.17 9.24; Mo 2.28 1.17 9.24; Mo 2.18 1.41 -9.24; Mo -2.28 1.41 -9.24; Mo 0.05 -2.69 9.24; Mo 0.05 2.46 10.13; Mo 2.18 -1.17 -10.13; Mo -2.27 -1.17 -10.13; Mo -2.17 -1.40 10.13; Mo 2.28 -1.40 10.13; Mo -0.05 2.69 -10.13; Mo -4.50 -2.45 -9.24; Mo -4.40 -2.69 9.24; Mo 0.06 -0.13 11.06; Mo -0.05 0.13 -11.06; Mo 4.51 2.46 10.12; Mo 4.41 2.69 -10.13; Mo -2.17 3.73 11.06; Mo 2.18 -3.73 -11.06; Mo -2.28 -3.73 -11.06; Mo 2.29 3.73 11.06; Mo -4.40 -0.13 11.06; Mo 4.41 0.13 -11.06; Mo -0.05 -2.45 -11.99; Mo -2.17 1.16 11.99; Mo 2.29 1.16 11.99; Mo 2.18 1.41 -11.99; Mo -2.27 1.41 -11.99; Mo 0.06 -2.69 11.99; Mo 0.06 2.44 12.69; Mo 2.18 -1.15 -12.69; Mo -2.28 -1.15 -12.69; Mo -2.17 -1.42 12.69; Mo 2.29 -1.42 12.69; Mo -0.05 2.71 -12.69; Mo -4.50 -2.45 -11.99; Mo -4.40 -2.69 11.99; Mo 4.52 2.44 12.69; Mo 4.41 2.71 -12.69; Mo 0.01 0.00 -13.90; Mo -2.22 -3.85 -13.90; Mo -4.45 0.00 -13.90; Mo -6.68 -3.85 -13.90"}, "run_times": ["relaxations with the learned potential PET-MAD, which propose the guest's sites, 3 runs (120 to 128 atoms): 83 to 96 s each on 16 vCPUs (AMD EPYC).", "r²SCAN relaxation, 12 runs (120 to 129 atoms): 177 to 669 s each on 8 vCPUs (AMD EPYC, Intel Xeon).", "r²SCAN single point, with a search for lower electronic states, in the DFT code, 7 runs (120 to 128 atoms): 340 to 1,954 s each on 16 vCPUs (AMD EPYC, Intel Xeon).", "r²SCAN single point, with a search for lower electronic states, in the DFT code, 3 runs (120 to 128 atoms): 39 to 62 s each on one H200.", "PBEsol stresses of the perfect crystal, for its lattice, in the DFT code (1 atoms): 5 s on 16 vCPUs (AMD EPYC).", "PBEsol single point, with a search for lower electronic states, in the DFT code, 2 runs (128 atoms): 144 to 179 s each on 16 vCPUs (AMD EPYC).", "RPBE stresses of the perfect crystal, for its lattice, in the DFT code (1 atoms): 4 s on 16 vCPUs (AMD EPYC).", "RPBE single point, with a search for lower electronic states, in the DFT code, 2 runs (128 atoms): 100 to 115 s each on 16 vCPUs (AMD EPYC).", "PBEsol single point, with a search for lower electronic states, in the DFT code, 3 runs (120 to 121 atoms): 19 to 52 s each on one H100.", "PBEsol single point, with a search for lower electronic states, in the DFT code, 2 runs (120 atoms): 24 s each on one H200.", "RPBE single point, with a search for lower electronic states, in the DFT code, 4 runs (120 to 121 atoms): 19 to 29 s each on one H100.", "RPBE single point, with a search for lower electronic states, in the DFT code (120 atoms): 23 s on one H200.", "r²SCAN relaxation, in which at least one calculation stopped for want of memory, 5 runs: 522 to 1,422 s each on 8 vCPUs (AMD EPYC, Intel Xeon).", "r²SCAN relaxation (120 atoms): 19 s on one H200.", "r²SCAN relaxation, 4 runs (120 to 121 atoms): 15 to 21 s each on one H100.", "r²SCAN single point, with a search for lower electronic states, in the DFT code, 2 runs (120 to 121 atoms): 63 to 72 s each on one H100."]}